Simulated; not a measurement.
{"series": "Wet etching of TaO(OH)₂–OTaO(OH)₂ by H₃PO₄", "what_changes": "the number of explicit waters", "about": "These values are gathered from the members' own records, and the series may have further members that aren't given here. A pair of members is compared in the methods that have both. The methods disagree on it if two put it in opposite orders, each by more than any stated margin, and it's otherwise too close to tell if one is within that margin. Signs are counted likewise. A percentage is null where the mean size is within the margin. Agreement between methods doesn't show that they're right.", "quantities": [{"quantity": "the free-energy barrier at 25 °C, in kJ/mol, as the largest rise from the separate reactants, their complex or an intermediate", "methods_and_checks": ["Each cluster is a free molecule, whose name gives the bond that breaks after a dash, or as atoms 1 and 2 of its SMILES, and one step's rate isn't a film's etch rate. The functionals' values are def2-TZVPD single points by PySCF 2.15.1, in SMD water unless another continuum is named, on B3LYP-D4's structures, which a learned potential proposed, and with B3LYP-D4's vibrations. Any CCSD(T) is Psi4 1.11's DLPNO, with MP2's correction to the basis limit and ωB97M-V's solvation. The separate reactants are the cluster alone, and the etchant with its waters, each at 1 mol/L but for water, which is pure. Every method's barrier is along the path whose top is the lowest found by ωB97M-V, though it may start from a minimum beside that path, and every method's highest free energy is on that same path, which needn't be the lowest by the other methods. These calculations missed their check against measurements. ωB97M-V's barriers are 13 kJ/mol (17%) off on average for molecules in water, and order 49 of 53 clearly different pairs rightly, but its differences are about as far off as the measured ones are large. Against films' etch rates it's 27 kJ/mol (30%) off for Si, Ge and their compounds, and 44 (54%) too low for metals' oxides. It orders only 24 of 35 clear pairs of films rightly, and wrongly makes nitride faster than silica in dilute HF, and Ge slower than Si in H₂O₂.", "A metal starts with at most four neighbours here, fewer than it has in many solids, and so may react far more easily than its film. Its levels include its uptake of water, which is taken to be fast, so they aren't like for like with a nonmetal's. It can take up only the case's own few waters, which it shares with any second metal, so it may still have too few."], "members": [{"member": "no further water molecules", "note": "Binding first.", "ωB97M-V": 64.8, "PBE0-D3(BJ)": 61.5, "r²SCAN-D4": 61.6, "LC-ωPBE-D3(BJ)": 67.5, "ωB97M-V in C-PCM": 88.5}, {"member": "1 further water molecule", "note": "Binding first.", "ωB97M-V": 64.4, "PBE0-D3(BJ)": 57.3, "r²SCAN-D4": 59.9, "LC-ωPBE-D3(BJ)": 65.4, "ωB97M-V in C-PCM": 79.4}, {"member": "2 further water molecules", "note": "Binding first. Its record lists a doubt.", "ωB97M-V": 69.4, "PBE0-D3(BJ)": 64.3, "r²SCAN-D4": 71.3, "LC-ωPBE-D3(BJ)": 71.5, "ωB97M-V in C-PCM": 93.8}, {"member": "3 further water molecules", "note": "Binding first.", "ωB97M-V": 60.5, "PBE0-D3(BJ)": 57.7, "r²SCAN-D4": 61.3, "LC-ωPBE-D3(BJ)": 60.2, "ωB97M-V in C-PCM": 78.8}, {"member": "4 further water molecules", "note": "Binding first. Its record lists a doubt.", "ωB97M-V": 63.1, "PBE0-D3(BJ)": 56.1, "r²SCAN-D4": 61.9, "LC-ωPBE-D3(BJ)": 63.2, "ωB97M-V in C-PCM": 76.4}, {"member": "6 further water molecules", "note": "Binding first.", "ωB97M-V": 66.7, "PBE0-D3(BJ)": 67.3, "r²SCAN-D4": 64.5, "LC-ωPBE-D3(BJ)": 72.0, "ωB97M-V in C-PCM": 79.1}], "agreement": {"margin": 4.0, "all methods": {"on_each_member's_sign": {"agree": 6, "disagree": 0}, "on_each_pair's_order": {"agree": 3, "disagree": 1, "too_close_to_tell": 11}}, "PBE0-D3(BJ) against ωB97M-V": {"on_each_member's_sign": {"agree": 6, "disagree": 0}, "on_each_pair's_order": {"agree": 4, "disagree": 0, "too_close_to_tell": 11}, "mean_difference": -4.12, "mean_absolute_difference_as_percent_of_the_mean_size": 6.7, "mean_absolute_difference_in_changes_between_members_as_percent_of_their_mean_size": null}, "r²SCAN-D4 against ωB97M-V": {"on_each_member's_sign": {"agree": 6, "disagree": 0}, "on_each_pair's_order": {"agree": 4, "disagree": 0, "too_close_to_tell": 11}, "mean_difference": -1.4, "mean_absolute_difference_as_percent_of_the_mean_size": 3.5, "mean_absolute_difference_in_changes_between_members_as_percent_of_their_mean_size": null}, "LC-ωPBE-D3(BJ) against ωB97M-V": {"on_each_member's_sign": {"agree": 6, "disagree": 0}, "on_each_pair's_order": {"agree": 5, "disagree": 0, "too_close_to_tell": 10}, "mean_difference": 1.82, "mean_absolute_difference_as_percent_of_the_mean_size": 3.0, "mean_absolute_difference_in_changes_between_members_as_percent_of_their_mean_size": null}, "ωB97M-V in C-PCM against ωB97M-V": {"on_each_member's_sign": {"agree": 6, "disagree": 0}, "on_each_pair's_order": {"agree": 5, "disagree": 0, "too_close_to_tell": 10}, "mean_difference": 17.8, "mean_absolute_difference_as_percent_of_the_mean_size": 27.5, "mean_absolute_difference_in_changes_between_members_as_percent_of_their_mean_size": null}}}, {"quantity": "the path's highest free energy above the separate reactants at 25 °C, in kJ/mol", "methods_and_checks": ["Each cluster is a free molecule, whose name gives the bond that breaks after a dash, or as atoms 1 and 2 of its SMILES, and one step's rate isn't a film's etch rate. The functionals' values are def2-TZVPD single points by PySCF 2.15.1, in SMD water unless another continuum is named, on B3LYP-D4's structures, which a learned potential proposed, and with B3LYP-D4's vibrations. Any CCSD(T) is Psi4 1.11's DLPNO, with MP2's correction to the basis limit and ωB97M-V's solvation. The separate reactants are the cluster alone, and the etchant with its waters, each at 1 mol/L but for water, which is pure. Every method's barrier is along the path whose top is the lowest found by ωB97M-V, though it may start from a minimum beside that path, and every method's highest free energy is on that same path, which needn't be the lowest by the other methods. These calculations missed their check against measurements. ωB97M-V's barriers are 13 kJ/mol (17%) off on average for molecules in water, and order 49 of 53 clearly different pairs rightly, but its differences are about as far off as the measured ones are large. Against films' etch rates it's 27 kJ/mol (30%) off for Si, Ge and their compounds, and 44 (54%) too low for metals' oxides. It orders only 24 of 35 clear pairs of films rightly, and wrongly makes nitride faster than silica in dilute HF, and Ge slower than Si in H₂O₂.", "A metal starts with at most four neighbours here, fewer than it has in many solids, and so may react far more easily than its film. Its levels include its uptake of water, which is taken to be fast, so they aren't like for like with a nonmetal's. It can take up only the case's own few waters, which it shares with any second metal, so it may still have too few."], "members": [{"member": "no further water molecules", "ωB97M-V": -10.7, "PBE0-D3(BJ)": -13.3, "r²SCAN-D4": -19.3, "LC-ωPBE-D3(BJ)": -14.5, "ωB97M-V in C-PCM": -3.4}, {"member": "1 further water molecule", "ωB97M-V": -31.7, "PBE0-D3(BJ)": -25.8, "r²SCAN-D4": -35.7, "LC-ωPBE-D3(BJ)": -34.8, "ωB97M-V in C-PCM": -44.7}, {"member": "2 further water molecules", "ωB97M-V": -49.0, "PBE0-D3(BJ)": -33.0, "r²SCAN-D4": -45.4, "LC-ωPBE-D3(BJ)": -51.3, "ωB97M-V in C-PCM": -68.9}, {"member": "3 further water molecules", "ωB97M-V": -65.1, "PBE0-D3(BJ)": -45.7, "r²SCAN-D4": -62.2, "LC-ωPBE-D3(BJ)": -69.5, "ωB97M-V in C-PCM": -96.1}, {"member": "4 further water molecules", "ωB97M-V": -65.1, "PBE0-D3(BJ)": -48.5, "r²SCAN-D4": -61.3, "LC-ωPBE-D3(BJ)": -69.2, "ωB97M-V in C-PCM": -94.7}, {"member": "6 further water molecules", "ωB97M-V": -77.2, "PBE0-D3(BJ)": -50.0, "r²SCAN-D4": -72.8, "LC-ωPBE-D3(BJ)": -77.4, "ωB97M-V in C-PCM": -107.1}], "agreement": {"margin": 4.0, "all methods": {"on_each_member's_sign": {"agree": 5, "disagree": 0, "too_close_to_tell": 1}, "on_each_pair's_order": {"agree": 13, "disagree": 0, "too_close_to_tell": 2}}, "PBE0-D3(BJ) against ωB97M-V": {"on_each_member's_sign": {"agree": 6, "disagree": 0}, "on_each_pair's_order": {"agree": 13, "disagree": 0, "too_close_to_tell": 2}, "mean_difference": 13.7, "mean_absolute_difference_as_percent_of_the_mean_size": 29.4, "mean_absolute_difference_in_changes_between_members_as_percent_of_their_mean_size": 42.4}, "r²SCAN-D4 against ωB97M-V": {"on_each_member's_sign": {"agree": 6, "disagree": 0}, "on_each_pair's_order": {"agree": 14, "disagree": 0, "too_close_to_tell": 1}, "mean_difference": 0.35, "mean_absolute_difference_as_percent_of_the_mean_size": 9.1, "mean_absolute_difference_in_changes_between_members_as_percent_of_their_mean_size": 19.9}, "LC-ωPBE-D3(BJ) against ωB97M-V": {"on_each_member's_sign": {"agree": 6, "disagree": 0}, "on_each_pair's_order": {"agree": 14, "disagree": 0, "too_close_to_tell": 1}, "mean_difference": -2.98, "mean_absolute_difference_as_percent_of_the_mean_size": 6.0, "mean_absolute_difference_in_changes_between_members_as_percent_of_their_mean_size": 6.0}, "ωB97M-V in C-PCM against ωB97M-V": {"on_each_member's_sign": {"agree": 5, "disagree": 0, "too_close_to_tell": 1}, "on_each_pair's_order": {"agree": 14, "disagree": 0, "too_close_to_tell": 1}, "mean_difference": -19.4, "mean_absolute_difference_as_percent_of_the_mean_size": 43.7, "mean_absolute_difference_in_changes_between_members_as_percent_of_their_mean_size": 56.1}}}]}